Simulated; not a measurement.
{"property": "local vibrational modes of a defect", "host": "wurtzite GaN", "formula": "GaN", "defect": "S on a site of N", "symbol": "S_N", "charge": "+1", "space_group_of_the_host": "P6_3mc", "series": ["Local modes of an atom on a site of N in wurtzite GaN", "Local modes of S_N in wurtzite GaN, by charge", "Local modes of S_N(+1) across hosts"], "method": "Every value is calculated by DFT, and not measured, in the plane-wave PAW program VASP 6.6.1, and is in the meta-GGA r²SCAN unless it's under another method's name. The cell has 72 sites, on the lattice of r²SCAN in our DFT code, with one mean-value k-point, a cutoff of 500 eV and the PAW files Ga_d_GW, N_GW_new and S_GW. Its charge has a uniform background, and its forces no correction for that. Each run began with a rough one in PBEsol, from neutral atoms, whose mismatch in charge can set off a BRMIX warning there. The form and spin that it starts from were the lowest at this charge in HSE06, in a search of many sites, shapes and spins in our DFT code, on an earlier build, in which this charge is stable for some Fermi levels. That leaves out states whose carrier spreads into the host's bands. Such a search misses a lower form in about 4% of cases. r²SCAN relaxed that start, and moved the light atom (S#1) by ±0.02 Å along three axes. The other force constants began as the perfect supercell's in r²SCAN, with guessed springs for new bonds. Those that a local mode needs were then calculated, by further moves along it, until at least 95% of it lay along calculated moves. That analysis is by our own code. To compare methods, the screened hybrid HSE06 and the GGAs PBEsol and RPBE were each set to relax the defect in that cell, and to move it there along the highest of those modes, up to three (only the highest of a degenerate set), allowing for a small change in their shape. All keep that one lattice. Each method's own would change its values. There is no dispersion term, spin–orbit coupling, temperature or zero-point expansion of the lattice.", "lab_check": "For modes of heavier atoms, r²SCAN passed a check against 45 measured lines in semiconductors, with none in an oxide. It found no mode for one. Its harmonic values of the rest were 2.0% off on average and 9% at worst, and its changes between defects in one host were 8% off, with the right sign in 269 of the 270 that were over 3%. HSE06 was about 2% off, and PBEsol and RPBE 3 to 4% too low. Over both H and heavier atoms, 45 isotope shifts were 4.6% off. Most of the measured lines were read in abstracts, reviews and tables, and no mode in a gap of the host's bands was among them.", "known_error": "In 95 defects in oxides, nitrides and other crystals with wide gaps, a cell of about twice this size changed local modes by 0.5% on average and 2.6% at most, but for one that relaxed otherwise. A 2×2×2 k-mesh changed those of about 120 defects by 0.2% on average and 3% at most. Harder PAW files at 950 eV changed 115 defects' modes by 0.5% on average and 7% at most. Moving every atom changed three defects' by at most 0.2%. A mode near a band's edge can count as local in one cell and not in another, and one can be missed if it's weakly localised, above all in a gap, or if it lies mostly on a displaced neighbour. Under 1,000 cm⁻¹ HSE06's values, which come from its forces, are now and then rough. ", "definitions": "A local mode here lies outside the perfect crystal's phonon bands (over 1% above their top, or in a gap and 2.5% clear of them), and has at least 30% of its kinetic energy on the light atoms and their neighbours. The defect's other atoms may have modes of their own, which are given apart, and only where they were calculated and lie over 2% above the bands. The point group is that of the atoms within about 3 Å of the defect, to 0.05 Å. Modes that it makes degenerate are given as one, at their mean, since the cell's shape and its k-points can split them, and can lower the point group too. Wavenumbers are harmonic unless they're called anharmonic, and are for each element's commonest isotope. Whether a mode shows in infrared absorption or Raman scattering isn't calculated. A light atom's force constants and own wavenumbers are with every other atom held, along its three principal axes, and aren't lines of a spectrum. Its quartiles are those of the wavenumbers among which its kinetic energy along that axis is shared once all atoms move. Inside the host's bands these are rough, since they rest mostly on the perfect crystal's force constants, and are no sharp lines. A small v is a vacancy.", "structure_in_r²SCAN": {"shape": "One S lies on a 4-fold site of N, with 4 Ga at 2.25 to 2.26 Å.", "point_group": "C3v", "atoms_Å": {"S#1": "0.000 0.000 0.000", "Ga#2": "1.835 1.050 0.760", "Ga#3": "-1.834 1.054 0.760", "Ga#4": "-0.002 -2.115 0.759", "Ga#5": "-0.002 0.000 -2.260"}, "largest_force_left_eV/Å": 0.005}, "electrons_in_r²SCAN": {"net_spin_μB": 0, "least_gap_within_one_spin_at_the_k_point_eV": 3.63, "energies_of_other_net_spins_above_it_unrelaxed_eV": {"2 μB": 3.58}}, "top_of_the_host's_phonon_bands_in_r²SCAN": "742 cm⁻¹, from the force constants of a perfect cell of 156 sites. Those lack the long-range field of the longest longitudinal optical waves, which may lie higher, or in a gap. Without that field a gap among the optical bands can also close, and a mode in it then isn't listed.", "local_modes": [{"r²SCAN_wavenumber_cm⁻¹": 405, "degeneracy": 1, "lies": "in the gap between the host's phonon bands, from 342 to 538 cm⁻¹", "shares_of_its_kinetic_energy": {"S#1": 0.77, "Ga#5": 0.11, "Ga#2": 0.06}, "moves_for_a_longest_of_1": {"S#1": "0.20 0.18 0.96", "Ga#2": "-0.14 -0.08 -0.09", "Ga#3": "0.05 -0.04 -0.06", "Ga#4": "-0.01 0.04 -0.05", "Ga#5": "0.00 0.00 -0.26"}, "changes_of_bonds_with_those_moves": {"S#1–Ga#2": -0.76, "S#1–Ga#4": -0.21, "S#1–Ga#3": -0.33, "S#1–Ga#5": 1.22}, "direction_of_S#1's_move": "16° from the c axis", "isotopes_in_r²SCAN": [{"change": "³⁴S in place of ³²S at S#1", "wavenumber_cm⁻¹": 396, "shift_cm⁻¹": -9.3}], "by_method_cm⁻¹": {"r²SCAN": 405, "HSE06": 402, "PBEsol": 393, "RPBE": 401}, "methods'_range_as_%_of_their_mean": 2.9}, {"r²SCAN_wavenumber_cm⁻¹": 404, "degeneracy": 2, "split_in_this_cell_into_cm⁻¹": [404, 403], "lies": "in the gap between the host's phonon bands, from 342 to 538 cm⁻¹", "shares_of_its_kinetic_energy": {"S#1": 0.77, "Ga#4": 0.08, "Ga#3": 0.07, "Ga#2": 0.05}, "isotopes_in_r²SCAN": [{"change": "³⁴S in place of ³²S at S#1", "wavenumber_cm⁻¹": 395, "shift_cm⁻¹": -9.2}], "by_method_cm⁻¹": {"r²SCAN": 404, "HSE06": 402, "PBEsol": 392, "RPBE": 400}, "methods'_range_as_%_of_their_mean": 3.1}], "light_atoms_in_r²SCAN": [{"atom": "S#1", "neighbours_Å": {"Ga#2": 2.246, "Ga#4": 2.247, "Ga#3": 2.248, "Ga#5": 2.26}, "principal_axes": [{"axis": "0.01 0.01 1.00", "force_constant_eV/Å²": 17.2, "own_wavenumber_cm⁻¹": 382, "quartiles_cm⁻¹": [400, 400, 400]}, {"axis": "0.58 0.81 -0.02", "force_constant_eV/Å²": 16.7, "own_wavenumber_cm⁻¹": 377, "quartiles_cm⁻¹": [400, 400, 400]}, {"axis": "0.81 -0.58 0.00", "force_constant_eV/Å²": 16.6, "own_wavenumber_cm⁻¹": 376, "quartiles_cm⁻¹": [400, 400, 400]}]}], "bonds_by_method_Å": {"mean from S#1 to Ga#2, Ga#4, Ga#3 and Ga#5": {"r²SCAN": 2.25, "HSE06": 2.253, "PBEsol": 2.251, "RPBE": 2.251}}, "host_crystal": {"primitive_cell_Å": ["3.1839 0.0000 0.0000", "-1.5920 2.7574 0.0000", "0.0000 0.0000 5.1846"], "supercell_matrices": {"72 sites": [[-2, 1, 1], [2, -1, 1], [3, 3, 1]]}}, "run_times": ["r²SCAN relaxation, force constants and local modes, in VASP, in the small cell (72 atoms): 1,195 s on 16 vCPUs (AMD EPYC).", "HSE06 relaxation and displacements, in VASP, in the small cell (72 atoms): 1,887 s on 32 vCPUs (AMD EPYC).", "PBEsol relaxation and displacements, in VASP, in the small cell (72 atoms): 411 s on 16 vCPUs (Intel Xeon).", "RPBE relaxation and displacements, in VASP, in the small cell (72 atoms): 310 s on 16 vCPUs (AMD EPYC).", "r²SCAN single point at another spin, in VASP, in the small cell (72 atoms): 135 s on 16 vCPUs (Intel Xeon)."]}